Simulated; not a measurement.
{"series": "A monolayer of AgBiP₂Se₆, of CuInP₂S₆'s type", "what_changes": "the vertical field", "about": "These values are gathered from the members' own records, and the series may have further members that aren't given here. A pair of members is compared in the methods that have both. The methods disagree on it if two put it in opposite orders, each by more than any stated margin, and it's otherwise too close to tell if one is within that margin. Signs are counted likewise. A percentage is null where the mean size is within the margin. Agreement between methods doesn't show that they're right.", "quantities": [{"quantity": "the gap in the polar form, in eV", "methods_and_checks": ["Plane-wave PAW DFT in VASP, for free-standing layers with static nuclei, each in its method's own structure. Any values in HSE06 or the RPA are instead single points on the r²SCAN+rVV10 structures. Each layer's type of structure is assumed, and it may never have been made in that form. A step is the electrostatic potential in the vacuum above less that below. The top of the reversal is the highest point of the path by which every cell reverses at once, with the lattice held and with no field or carriers. Its mirror image is then as high, and a path through a symmetric midway form crosses both. The response to a field wasn't checked against measurements. The atoms are held."], "members": [{"member": "−2 V/nm", "r²SCAN+rVV10": 1.837, "PBEsol": 1.39, "LDA": 1.352, "HSE06": 2.353}, {"member": "−1 V/nm", "r²SCAN+rVV10": 1.838, "PBEsol": 1.4, "LDA": 1.363}, {"member": "−0.4 V/nm", "r²SCAN+rVV10": 1.838, "PBEsol": 1.406, "LDA": 1.369}, {"member": "0 V/nm", "r²SCAN+rVV10": 1.838, "PBEsol": 1.41, "LDA": 1.374, "HSE06": 2.355}, {"member": "+0.4 V/nm", "r²SCAN+rVV10": 1.838, "PBEsol": 1.413, "LDA": 1.378}, {"member": "+1 V/nm", "r²SCAN+rVV10": 1.838, "PBEsol": 1.419, "LDA": 1.384}, {"member": "+2 V/nm", "r²SCAN+rVV10": 1.838, "PBEsol": 1.428, "LDA": 1.394, "HSE06": 2.355}], "agreement": {"margin": 0.003, "all methods": {"on_each_member's_sign": {"agree": 7, "disagree": 0}, "on_each_pair's_order": {"agree": 0, "disagree": 0, "too_close_to_tell": 21}}, "PBEsol against r²SCAN+rVV10": {"on_each_member's_sign": {"agree": 7, "disagree": 0}, "on_each_pair's_order": {"agree": 0, "disagree": 0, "too_close_to_tell": 21}, "mean_difference": -0.428, "mean_absolute_difference_as_percent_of_the_mean_size": 23.3, "mean_absolute_difference_in_changes_between_members_as_percent_of_their_mean_size": null}, "LDA against r²SCAN+rVV10": {"on_each_member's_sign": {"agree": 7, "disagree": 0}, "on_each_pair's_order": {"agree": 0, "disagree": 0, "too_close_to_tell": 21}, "mean_difference": -0.464, "mean_absolute_difference_as_percent_of_the_mean_size": 25.3, "mean_absolute_difference_in_changes_between_members_as_percent_of_their_mean_size": null}, "HSE06 against r²SCAN+rVV10": {"on_each_member's_sign": {"agree": 3, "disagree": 0}, "on_each_pair's_order": {"agree": 0, "disagree": 0, "too_close_to_tell": 3}, "mean_difference": 0.517, "mean_absolute_difference_as_percent_of_the_mean_size": 28.1, "mean_absolute_difference_in_changes_between_members_as_percent_of_their_mean_size": null}}}, {"quantity": "the energy of the top of the reversal over the polar form, in meV per cell", "methods_and_checks": ["Plane-wave PAW DFT in VASP, for free-standing layers with static nuclei, each in its method's own structure. Any values in HSE06 or the RPA are instead single points on the r²SCAN+rVV10 structures. Each layer's type of structure is assumed, and it may never have been made in that form. A step is the electrostatic potential in the vacuum above less that below. The top of the reversal is the highest point of the path by which every cell reverses at once, with the lattice held and with no field or carriers. Its mirror image is then as high, and a path through a symmetric midway form crosses both. The response to a field wasn't checked against measurements. The atoms are held."], "members": [{"member": "−2 V/nm", "r²SCAN+rVV10": -1.65, "PBEsol": 34.0, "LDA": 61.56}, {"member": "−1 V/nm", "r²SCAN+rVV10": -0.26, "PBEsol": 38.22, "LDA": 65.9}, {"member": "−0.4 V/nm", "r²SCAN+rVV10": 0.56, "PBEsol": 40.69, "LDA": 68.42}, {"member": "0 V/nm", "r²SCAN+rVV10": 1.11, "PBEsol": 42.31, "LDA": 70.06}, {"member": "+0.4 V/nm", "r²SCAN+rVV10": 1.64, "PBEsol": 43.9, "LDA": 71.68}, {"member": "+1 V/nm", "r²SCAN+rVV10": 2.44, "PBEsol": 46.25, "LDA": 74.05}, {"member": "+2 V/nm", "r²SCAN+rVV10": 3.75, "PBEsol": 50.05, "LDA": 77.87}], "agreement": {"margin": 0.05, "all methods": {"on_each_member's_sign": {"agree": 5, "disagree": 2}, "on_each_pair's_order": {"agree": 21, "disagree": 0}}, "PBEsol against r²SCAN+rVV10": {"on_each_member's_sign": {"agree": 5, "disagree": 2}, "on_each_pair's_order": {"agree": 21, "disagree": 0}, "mean_difference": 41.1, "mean_absolute_difference_as_percent_of_the_mean_size": 2522.6, "mean_absolute_difference_in_changes_between_members_as_percent_of_their_mean_size": 197.3}, "LDA against r²SCAN+rVV10": {"on_each_member's_sign": {"agree": 5, "disagree": 2}, "on_each_pair's_order": {"agree": 21, "disagree": 0}, "mean_difference": 68.9, "mean_absolute_difference_as_percent_of_the_mean_size": 4223.9, "mean_absolute_difference_in_changes_between_members_as_percent_of_their_mean_size": 202.0}}}, {"quantity": "the energy of the mirror image of the reversal's top over the polar form, in meV per cell", "methods_and_checks": ["Plane-wave PAW DFT in VASP, for free-standing layers with static nuclei, each in its method's own structure. Any values in HSE06 or the RPA are instead single points on the r²SCAN+rVV10 structures. Each layer's type of structure is assumed, and it may never have been made in that form. A step is the electrostatic potential in the vacuum above less that below. The top of the reversal is the highest point of the path by which every cell reverses at once, with the lattice held and with no field or carriers. Its mirror image is then as high, and a path through a symmetric midway form crosses both. The response to a field wasn't checked against measurements. The atoms are held."], "members": [{"member": "−2 V/nm", "r²SCAN+rVV10": -2.9, "PBEsol": 34.0, "LDA": 61.56}, {"member": "−1 V/nm", "r²SCAN+rVV10": -0.88, "PBEsol": 38.22, "LDA": 65.9}, {"member": "−0.4 V/nm", "r²SCAN+rVV10": 0.31, "PBEsol": 40.69, "LDA": 68.42}, {"member": "0 V/nm", "r²SCAN+rVV10": 1.11, "PBEsol": 42.31, "LDA": 70.06}, {"member": "+0.4 V/nm", "r²SCAN+rVV10": 1.89, "PBEsol": 43.9, "LDA": 71.68}, {"member": "+1 V/nm", "r²SCAN+rVV10": 3.06, "PBEsol": 46.25, "LDA": 74.05}, {"member": "+2 V/nm", "r²SCAN+rVV10": 4.99, "PBEsol": 50.05, "LDA": 77.87}], "agreement": {"margin": 0.05, "all methods": {"on_each_member's_sign": {"agree": 5, "disagree": 2}, "on_each_pair's_order": {"agree": 21, "disagree": 0}}, "PBEsol against r²SCAN+rVV10": {"on_each_member's_sign": {"agree": 5, "disagree": 2}, "on_each_pair's_order": {"agree": 21, "disagree": 0}, "mean_difference": 41.1, "mean_absolute_difference_as_percent_of_the_mean_size": 1901.2, "mean_absolute_difference_in_changes_between_members_as_percent_of_their_mean_size": 103.5}, "LDA against r²SCAN+rVV10": {"on_each_member's_sign": {"agree": 5, "disagree": 2}, "on_each_pair's_order": {"agree": 21, "disagree": 0}, "mean_difference": 68.9, "mean_absolute_difference_as_percent_of_the_mean_size": 3183.4, "mean_absolute_difference_in_changes_between_members_as_percent_of_their_mean_size": 106.7}}}]}